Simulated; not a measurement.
{"material": "C2/c LaNbO₄(010) on Cmc2₁ HfGeTe₄(010)", "family": "junctions of semiconductors and insulators", "design": {"substrate": "HfGeTe4", "film": "LaNbO4", "fit": 1}, "method": "One abrupt interface between two stoichiometric slabs in vacuum, at 0 K, with the film strained to the substrate. Indices are on the axes of each space group's standard setting. Each crystal was relaxed beforehand in r²SCAN+rVV10 in VASP. The learned potential PET-MAD ranked its faces and endings, and with D3 chose the arrangement, and but for magnetic metals and some other magnets set the film's thinning and inner displacements and each slab's far face, which DFT holds as they are. r²SCAN+rVV10 in our DFT code (PAW, 480 eV, dipole correction) relaxed up to 6 Å on each side of the interface, and the same atoms of each slab alone, for up to three pairs of endings. The values are those of the pair with the highest work of separation less the cost of its two cuts, which is the potential's less what the bare slabs gain in DFT. Band edges are those of the unstrained bulk crystals in HSE06, plus any spin–orbit shift from r²SCAN in VASP, lined up by the atoms' potentials in each slab's middle, and followed to the interface along any field there.", "check_against_measurements": {"summary": "The valence offsets were compared with published measurements on 103 pairs, whatever face was measured, and the conduction offsets on 40, many of them derived from measured gaps. They were 0.91 and 0.93 eV off (root mean square). Half of the valence offsets were within 0.38 eV, but 19 missed by over 1 eV, and the worst by 3.9 eV. Sorted afterwards, those with a face that is said to be made neutral by a partly filled plane, or with a warning of a field, did no better than predicting no change, and those with a gap of over 6 eV were about 1.2 eV off. The work and the dipole are unchecked. About a fifth of the library was added after this comparison: most of its magnets, ordered alloys and semimetals, every crystal of over 24 atoms, and those with Pr, Nd or a noble gas.", "properties": {"valence offset": {"bar": "missed, with a mean error in a change of 0.92 eV, against a bar of 0.35 and 1.76 for predicting no change", "least_change_taken_as_resolved": "0.95 eV"}, "conduction offset": {"bar": "missed, with a mean error in a change of 0.70 eV, against a bar of 0.35 and 1.42 for predicting no change", "least_change_taken_as_resolved": "0.95 eV"}}}, "known_limit": "Our DFT code often warns that a k-mesh, which is shifted off Γ, lacks the crystal's symmetry. For 107 bulk crystals with that warning, the HSE06 gaps were within 0.1 eV of VASP's. Its effect on the slabs is untested.", "warnings": ["Spin–orbit coupling may close or invert HfGeTe₄'s gap, which these edges don't allow for, so they may be out by a few tenths of an eV.", "Nothing tests how far the two crystals would react in time, or whether this interface could be grown. Other faces, endings or oxygen contents can give very different values."], "substrate": {"formula": "HfGeTe4", "space_group": "Cmc2_1", "lattice_lengths_A": [3.98, 16.195, 11.036], "face": "(010)", "cells_in_the_ending": 1, "outer_planes_before_relaxing": "Te, Te at 1.3 Å, Te at 1.6 Å, Hf at 2.2 Å", "on_the_relaxed_bare_face": "each element's outermost atom lies at a depth of 0.0 Å for Te, 2.1 Å for Hf and 3.3 Å for Ge", "hse06_gap_eV": 0.65, "r2scan_rvv10_gap_without_spin_orbit_coupling_eV": 0.48, "spin_orbit_coupling_included": true, "bare_ionisation_energy_eV": 4.66, "bare_electron_affinity_eV": 4.01}, "film": {"formula": "LaNbO4", "space_group": "C2/c", "lattice_lengths_A": [7.321, 11.467, 5.193], "face": "(010)", "cells_in_the_ending": 1, "outer_planes_before_relaxing": "O₂, La at 0.9 Å, Nb at 1.2 Å, O₂ at 2.0 Å", "on_the_relaxed_bare_face": "each element's outermost atom lies at a depth of 0.0 Å for O, 0.9 Å for La and 1.1 Å for Nb", "note": "The lattice lengths are the unstrained crystal's, and the bare levels the strained film's.", "hse06_gap_eV": 5.26, "r2scan_rvv10_gap_without_spin_orbit_coupling_eV": 4.21, "spin_orbit_coupling_included": true, "bare_ionisation_energy_eV": 7.91, "bare_electron_affinity_eV": 2.64}, "fit": "3 cells of LaNbO₄(010) on 2 of HfGeTe₄(010), with [102] along [100], in 87.8 Å² and 216 atoms; the film is strained by +4.4% and −2.5% in the plane and −0.1% along its normal", "values": {"valence_offset_eV": -3.0, "conduction_offset_eV": 1.61, "work_of_separation_J_per_m2": 0.27, "shortest_distance_across_A": 3.16, "interface_dipole_eV": 0.25, "alignment": "straddling (type I), with the lower conduction edge in HfGeTe₄ and the higher valence edge in HfGeTe₄"}, "standard_errors": {}, "definitions": {"valence_offset_eV": "The film's valence edge less the substrate's.", "conduction_offset_eV": "The film's conduction edge less the substrate's.", "work_of_separation_J_per_m2": "The energy to part the interface into two relaxed slabs, with the film still strained.", "shortest_distance_across_A": "The shortest distance between an atom of the substrate and one of the film.", "interface_dipole_eV": "How far joining raises the film's levels against the substrate's, from where a common vacuum level puts them."}, "search": ["the learned potential PET-MAD, with D3's dispersion, relaxed 32 placings, and has a work of separation of 0.30 J/m² for this one", "HfGeTe₄ ends, before relaxing and in one cell of its face, in Te, Te at 1.3 Å, Te at 1.6 Å, Hf at 2.2 Å", "LaNbO₄ ends, before relaxing and in one cell of its face, in O₂, La at 0.9 Å, Nb at 1.2 Å, O₂ at 2.0 Å"], "other_endings": [], "bonding": "shortest distance across 3.16 Å (O–Te, the film's atom first); contacts within 1.17 times their covalent radii and 0.7 Å of both atoms' shortest: La–Te 2.3 per nm² at 3.52 Å", "structure": {"cell_A": [[-7.961, 0.0, 0.0], [-3.98, -11.036, 0.0], [0.0, 0.0, 60.48]], "symbols": "Te Te Te Hf Te Ge Ge Te Hf Te Te Te Te Te Te Hf Te Ge Ge Te Hf Te Te Te Te Te Te Hf Te Ge Ge Te Hf Te Te Te Te Te Te Hf Te Ge Ge Te Hf Te Te Te Te Te Te Hf Te Ge Ge Te Hf Te Te Te Te Te Te Hf Te Ge Ge Te Hf Te Te Te O O La Nb O O O O Nb La O O O O La Nb O O O O Nb La O O O O La Nb O O O O Nb La O O O O La Nb O O O O Nb La O O O O La Nb O O O O Nb La O O O O La Nb O O O O Nb La O O O O La Nb O O O O Nb La O O O O La Nb O O O O Nb La O O O O La Nb O O O O Nb La O O O O La Nb O O O O Nb La O O O O La Nb O O O O Nb La O O O O La Nb O O O O Nb La O O", "substrate_atoms": 72, "positions_from_the_learned_potential_A": [[-3.98, -0.34, 6.66], [-3.98, -8.94, 7.91], [-5.98, -3.02, 8.25], [-5.97, -11.0, 8.79], [-5.97, -6.36, 9.92], [-3.98, -3.4, 10.02], [-5.97, -8.92, 10.69], [-3.98, -0.83, 10.8], [-7.96, -5.51, 11.92], [-7.96, -8.51, 12.44], [-5.97, -3.45, 12.75], [-5.97, -5.84, 14.08], [-5.97, -0.32, 14.7], [-5.97, -8.96, 16.04], [-3.98, -2.99, 16.34], [-3.98, -11.03, 16.87], [-7.96, -6.36, 18.02], [-5.97, -3.43, 18.09], [-3.98, -8.95, 18.79], [-5.97, -0.84, 18.87], [-5.97, -5.51, 20.02], [-5.97, -8.51, 20.54], [-7.96, -3.45, 20.85], [-3.98, -5.84, 22.18], [-3.98, -0.32, 22.8], [-3.98, -8.96, 24.13], [-5.97, -2.99, 24.44], [-5.98, -11.03, 24.96], [-5.99, -6.38, 26.04], [-3.98, -3.39, 26.17], [-5.98, -8.95, 26.87], [-3.98, -0.84, 26.97], [-7.96, -5.49, 28.06], [-7.97, -8.55, 28.67], [-5.97, -3.44, 28.98], [-5.94, -5.94, 30.09], [-7.96, -0.34, 6.66], [-7.96, -8.94, 7.91], [-2.0, -3.02, 8.25], [-9.95, -11.0, 8.79], [-9.95, -6.36, 9.92], [-7.96, -3.4, 10.02], [-9.95, -8.92, 10.69], [-7.96, -0.83, 10.8], [-3.98, -5.51, 11.92], [-3.98, -8.51, 12.44], [-1.99, -3.45, 12.75], [-9.95, -5.84, 14.08], [-1.99, -0.32, 14.7], [-9.95, -8.96, 16.04], [-7.96, -2.99, 16.34], [-7.96, -11.03, 16.87], [-3.98, -6.36, 18.02], [-1.99, -3.43, 18.09], [-7.96, -8.95, 18.79], [-1.99, -0.84, 18.87], [-1.99, -5.51, 20.02], [-9.95, -8.51, 20.54], [-3.98, -3.45, 20.85], [-7.96, -5.84, 22.18], [-7.96, -0.32, 22.8], [-7.96, -8.96, 24.13], [-1.99, -2.99, 24.44], [-9.95, -11.03, 24.96], [-9.93, -6.38, 26.05], [-7.96, -3.4, 26.18], [-9.95, -8.95, 26.87], [-7.96, -0.84, 26.98], [-3.98, -5.49, 27.99], [-3.99, -8.54, 28.61], [-1.98, -3.44, 28.98], [-9.99, -5.93, 30.1], [-2.04, -5.4, 53.82], [-5.93, -6.17, 53.82], [-5.97, -3.94, 52.93], [-5.97, -7.62, 52.72], [-8.18, -4.05, 51.92], [-7.75, -7.52, 51.92], [-5.72, -5.59, 51.1], [-6.22, -2.3, 51.1], [-7.96, -2.1, 50.31], [-7.96, -5.78, 50.06], [-3.63, -4.36, 49.17], [-8.31, -3.52, 49.17], [-6.32, -5.37, 48.17], [-5.61, -2.51, 48.17], [-5.97, -7.62, 47.27], [-5.97, -3.94, 47.04], [-4.27, -4.15, 46.19], [-7.67, -3.72, 46.19], [-9.66, -5.56, 45.42], [-6.26, -5.99, 45.42], [-7.96, -5.78, 44.57], [-7.96, -2.1, 44.34], [-7.6, -4.35, 43.44], [-8.31, -7.2, 43.44], [-2.34, -5.37, 42.44], [-5.61, -6.19, 42.44], [-5.97, -3.94, 41.54], [-5.97, -7.62, 41.31], [-8.25, -4.15, 40.46], [-7.67, -7.4, 40.46], [-5.68, -5.56, 39.69], [-6.26, -2.31, 39.69], [-7.96, -2.1, 38.84], [-7.96, -5.78, 38.61], [-3.62, -4.35, 37.71], [-8.31, -3.52, 37.71], [-6.31, -5.36, 36.73], [-5.62, -2.51, 36.71], [-5.97, -7.63, 35.83], [-5.97, -3.94, 35.58], [-4.23, -4.11, 34.8], [-7.71, -3.76, 34.78], [-9.74, -5.69, 34.01], [-6.18, -5.86, 34.01], [-7.96, -5.77, 33.24], [-7.96, -2.09, 32.91], [-7.94, -4.33, 32.13], [-7.98, -7.22, 32.13], [-6.02, -9.08, 53.82], [-9.91, -9.85, 53.82], [-9.95, -7.62, 52.93], [-5.97, -0.27, 52.72], [-4.2, -7.72, 51.92], [-7.75, -0.16, 51.92], [-9.7, -9.26, 51.1], [-2.24, -5.98, 51.1], [-3.98, -5.78, 50.31], [-3.98, -9.46, 50.06], [-7.61, -8.04, 49.17], [-4.33, -7.2, 49.17], [-10.3, -9.04, 48.17], [-9.59, -6.19, 48.17], [-5.97, -0.26, 47.27], [-9.95, -7.62, 47.04], [-8.25, -7.83, 46.19], [-3.69, -7.4, 46.19], [-5.68, -9.24, 45.42], [-10.24, -9.66, 45.42], [-3.98, -9.46, 44.57], [-3.98, -5.78, 44.34], [-3.62, -8.03, 43.44], [-4.33, -10.88, 43.44], [-6.32, -9.04, 42.44], [-9.59, -9.87, 42.44], [-9.95, -7.62, 41.54], [-5.97, -0.26, 41.31], [-4.27, -7.83, 40.46], [-7.67, -0.04, 40.46], [-9.66, -9.24, 39.69], [-2.28, -5.99, 39.69], [-3.98, -5.78, 38.84], [-3.98, -9.46, 38.61], [-7.6, -8.03, 37.71], [-4.33, -7.2, 37.71], [-10.29, -9.04, 36.71], [-9.61, -6.2, 36.72], [-5.97, -0.26, 35.81], [-9.95, -7.61, 35.58], [-8.21, -7.81, 34.79], [-3.73, -7.45, 34.78], [-5.76, -9.37, 33.96], [-10.15, -9.56, 33.95], [-3.98, -9.46, 33.17], [-3.98, -5.76, 32.96], [-3.94, -8.01, 32.07], [-4.02, -10.9, 32.05], [-6.02, -1.72, 53.82], [-1.95, -2.49, 53.82], [-1.99, -0.26, 52.93], [-1.99, -3.95, 52.72], [-4.2, -0.37, 51.92], [-3.77, -3.84, 51.92], [-1.74, -1.91, 51.1], [-6.22, -9.66, 51.1], [-7.96, -9.46, 50.31], [-3.98, -2.1, 50.06], [-7.61, -0.68, 49.17], [-8.31, -10.88, 49.17], [-2.34, -1.69, 48.17], [-5.61, -9.87, 48.17], [-1.99, -3.94, 47.27], [-1.99, -0.26, 47.04], [-0.29, -0.47, 46.19], [-3.69, -0.04, 46.19], [-5.68, -1.88, 45.42], [-2.28, -2.31, 45.42], [-3.98, -2.1, 44.57], [-7.96, -9.46, 44.34], [-3.62, -0.67, 43.44], [-4.33, -3.52, 43.44], [-6.32, -1.69, 42.44], [-1.63, -2.51, 42.44], [-1.99, -0.26, 41.54], [-1.99, -3.94, 41.31], [-4.27, -0.47, 40.46], [-3.69, -3.72, 40.46], [-1.69, -1.88, 39.69], [-6.26, -9.66, 39.69], [-7.96, -9.46, 38.84], [-3.98, -2.1, 38.61], [-7.6, -0.67, 37.71], [-8.31, -10.88, 37.71], [-2.33, -1.67, 36.7], [-5.62, -9.88, 36.69], [-1.99, -3.93, 35.83], [-1.99, -0.26, 35.55], [-0.24, -0.45, 34.76], [-3.73, -0.08, 34.76], [-5.76, -1.99, 33.95], [-2.19, -2.18, 33.96], [-3.98, -2.08, 33.17], [-7.96, -9.47, 32.91], [-3.93, -0.65, 32.04], [-4.01, -3.53, 32.09]], "relaxed_positions_A": [[-3.98, -0.34, 6.66], [-3.98, -8.94, 7.91], [-5.98, -3.02, 8.25], [-5.97, -11.0, 8.79], [-5.97, -6.36, 9.92], [-3.98, -3.4, 10.02], [-5.97, -8.92, 10.69], [-3.98, -0.83, 10.8], [-7.96, -5.51, 11.92], [-7.96, -8.51, 12.44], [-5.97, -3.45, 12.75], [-5.97, -5.84, 14.08], [-5.97, -0.32, 14.7], [-5.97, -8.96, 16.04], [-3.98, -2.99, 16.34], [-3.98, -11.03, 16.87], [-7.96, -6.36, 18.02], [-5.97, -3.43, 18.09], [-3.98, -8.95, 18.79], [-5.97, -0.84, 18.87], [-5.97, -5.51, 20.02], [-5.97, -8.51, 20.54], [-7.96, -3.45, 20.85], [-3.98, -5.84, 22.18], [-3.98, -0.32, 22.8], [-3.98, -8.96, 24.13], [-5.97, -2.99, 24.44], [-5.97, -11.03, 24.96], [-5.98, -6.37, 26.05], [-3.98, -3.39, 26.18], [-5.96, -8.95, 26.88], [-3.98, -0.83, 26.97], [-7.96, -5.5, 28.05], [-7.96, -8.54, 28.65], [-5.97, -3.44, 28.97], [-5.95, -5.91, 30.11], [-7.96, -0.34, 6.66], [-7.96, -8.94, 7.91], [-2.0, -3.02, 8.25], [-9.95, -11.0, 8.79], [-9.95, -6.36, 9.92], [-7.96, -3.4, 10.02], [-9.95, -8.92, 10.69], [-7.96, -0.83, 10.8], [-3.98, -5.51, 11.92], [-3.98, -8.51, 12.44], [-1.99, -3.45, 12.75], [-9.95, -5.84, 14.08], [-1.99, -0.32, 14.7], [-9.95, -8.96, 16.04], [-7.96, -2.99, 16.34], [-7.96, -11.03, 16.87], [-3.98, -6.36, 18.02], [-1.99, -3.43, 18.09], [-7.96, -8.95, 18.79], [-1.99, -0.84, 18.87], [-1.99, -5.51, 20.02], [-9.95, -8.51, 20.54], [-3.98, -3.45, 20.85], [-7.96, -5.84, 22.18], [-7.96, -0.32, 22.8], [-7.96, -8.96, 24.13], [-1.99, -2.99, 24.44], [-9.95, -11.03, 24.96], [-9.94, -6.37, 26.06], [-7.96, -3.41, 26.18], [-9.96, -8.95, 26.88], [-7.96, -0.84, 26.97], [-3.98, -5.49, 28.02], [-3.98, -8.55, 28.64], [-1.99, -3.43, 28.96], [-9.96, -5.9, 30.12], [-2.04, -5.4, 53.88], [-5.93, -6.17, 53.88], [-5.98, -3.95, 52.99], [-5.97, -7.63, 52.79], [-8.18, -4.05, 51.99], [-7.75, -7.52, 51.99], [-5.72, -5.59, 51.17], [-6.22, -2.3, 51.17], [-7.96, -2.1, 50.38], [-7.96, -5.78, 50.13], [-3.63, -4.36, 49.24], [-8.31, -3.52, 49.24], [-6.32, -5.37, 48.24], [-5.61, -2.52, 48.23], [-5.97, -7.62, 47.34], [-5.97, -3.94, 47.11], [-4.27, -4.15, 46.26], [-7.67, -3.72, 46.26], [-9.66, -5.56, 45.48], [-6.26, -5.99, 45.49], [-7.96, -5.78, 44.63], [-7.96, -2.1, 44.41], [-7.6, -4.35, 43.51], [-8.31, -7.21, 43.51], [-2.34, -5.37, 42.51], [-5.61, -6.19, 42.5], [-5.97, -3.94, 41.61], [-5.97, -7.62, 41.38], [-8.25, -4.15, 40.53], [-7.67, -7.4, 40.53], [-5.68, -5.56, 39.75], [-6.26, -2.31, 39.76], [-7.96, -2.1, 38.9], [-7.96, -5.78, 38.68], [-3.62, -4.35, 37.78], [-8.31, -3.53, 37.78], [-6.29, -5.36, 36.79], [-5.64, -2.52, 36.77], [-5.96, -7.63, 35.88], [-5.97, -3.94, 35.64], [-4.22, -4.09, 34.84], [-7.72, -3.77, 34.85], [-9.74, -5.7, 34.07], [-6.17, -5.85, 34.07], [-7.96, -5.78, 33.29], [-7.96, -2.09, 32.99], [-7.94, -4.34, 32.18], [-7.97, -7.23, 32.17], [-6.02, -9.08, 53.88], [-9.91, -9.85, 53.88], [-9.96, -7.62, 52.99], [-5.97, -0.27, 52.79], [-4.2, -7.73, 51.99], [-7.75, -0.17, 51.99], [-9.7, -9.27, 51.17], [-2.24, -5.98, 51.17], [-3.98, -5.78, 50.38], [-3.98, -9.46, 50.13], [-7.61, -8.04, 49.24], [-4.33, -7.2, 49.24], [-10.3, -9.05, 48.24], [-9.59, -6.19, 48.23], [-5.97, -0.26, 47.34], [-9.95, -7.62, 47.11], [-8.25, -7.83, 46.26], [-3.69, -7.4, 46.26], [-5.68, -9.24, 45.48], [-10.24, -9.67, 45.49], [-3.98, -9.46, 44.63], [-3.98, -5.78, 44.41], [-3.62, -8.03, 43.51], [-4.33, -10.88, 43.51], [-6.32, -9.05, 42.51], [-9.59, -9.87, 42.5], [-9.95, -7.62, 41.61], [-5.97, -0.26, 41.38], [-4.27, -7.83, 40.53], [-7.67, -0.05, 40.53], [-9.66, -9.24, 39.75], [-2.28, -5.99, 39.76], [-3.98, -5.78, 38.9], [-3.98, -9.46, 38.68], [-7.6, -8.03, 37.78], [-4.33, -7.21, 37.78], [-10.28, -9.04, 36.77], [-9.62, -6.2, 36.79], [-5.97, -0.26, 35.87], [-9.95, -7.61, 35.64], [-8.2, -7.79, 34.85], [-3.73, -7.46, 34.84], [-5.77, -9.38, 34.0], [-10.15, -9.55, 34.0], [-3.98, -9.47, 33.21], [-3.98, -5.77, 33.02], [-3.95, -8.02, 32.11], [-4.01, -10.9, 32.1], [-6.02, -1.72, 53.88], [-1.95, -2.5, 53.88], [-2.0, -0.27, 52.99], [-1.99, -3.95, 52.79], [-4.2, -0.37, 51.99], [-3.77, -3.85, 51.99], [-1.74, -1.91, 51.17], [-6.22, -9.66, 51.17], [-7.96, -9.46, 50.38], [-3.98, -2.1, 50.13], [-7.61, -0.68, 49.24], [-8.31, -10.88, 49.24], [-2.34, -1.69, 48.24], [-5.61, -9.87, 48.23], [-1.99, -3.94, 47.34], [-1.99, -0.26, 47.11], [-0.29, -0.47, 46.26], [-3.69, -0.05, 46.26], [-5.68, -1.89, 45.48], [-2.28, -2.31, 45.49], [-3.98, -2.1, 44.63], [-7.96, -9.46, 44.41], [-3.62, -0.67, 43.51], [-4.33, -3.53, 43.51], [-6.32, -1.69, 42.51], [-1.63, -2.52, 42.5], [-1.99, -0.26, 41.61], [-1.99, -3.94, 41.38], [-4.27, -0.47, 40.53], [-3.69, -3.72, 40.53], [-1.7, -1.89, 39.75], [-6.26, -9.67, 39.76], [-7.96, -9.46, 38.9], [-3.98, -2.1, 38.68], [-7.6, -0.67, 37.78], [-8.31, -10.88, 37.78], [-2.32, -1.67, 36.76], [-5.63, -9.88, 36.76], [-1.99, -3.93, 35.89], [-1.99, -0.26, 35.61], [-0.24, -0.43, 34.82], [-3.74, -0.1, 34.82], [-5.77, -2.0, 34.0], [-2.18, -2.17, 34.01], [-3.98, -2.09, 33.22], [-7.96, -9.47, 32.98], [-3.95, -0.66, 32.1], [-4.0, -3.53, 32.12]], "largest_force_eV_per_A": 0.053}, "run_times": ["structure search with the learned potential PET-MAD and D3 (216 atoms): 342 s on 16 vCPUs (Intel Xeon).", "r²SCAN+rVV10 potentials and edges of a bulk crystal in our DFT code, 2 runs (12 atoms): 7 to 13 s each on 16 vCPUs (AMD EPYC, Intel Xeon).", "HSE06 band edges of a bulk crystal in our DFT code, 2 runs (12 atoms): 18 to 47 s each on 16 vCPUs (Intel Xeon).", "r²SCAN+rVV10 relaxation of a slab in our DFT code, 3 runs (72 to 216 atoms): 131 to 1,209 s each on 16 vCPUs (Intel Xeon).", "r²SCAN+rVV10 single point of a slab in our DFT code, 3 runs (72 to 216 atoms): 88 to 459 s each on 16 vCPUs (Intel Xeon)."]}